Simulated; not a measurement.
{"material": "P6₃/mmc MoTe₂(0001) on F-43m InP(100)", "family": "junctions of semiconductors and insulators", "design": {"substrate": "InP", "film": "MoTe2", "fit": 1}, "method": "One abrupt interface between two stoichiometric slabs in vacuum, at 0 K, with the film strained to the substrate. Indices are on the axes of each space group's standard setting. Each crystal was relaxed beforehand in r²SCAN+rVV10 in VASP. The learned potential PET-MAD ranked its faces and endings, and with D3 chose the arrangement, and but for magnetic metals and some other magnets set the film's thinning and inner displacements and each slab's far face, which DFT holds as they are. r²SCAN+rVV10 in our DFT code (PAW, 480 eV, dipole correction) relaxed up to 6 Å on each side of the interface, and the same atoms of each slab alone, for up to three pairs of endings. The values are those of the pair with the highest work of separation less the cost of its two cuts, which is the potential's less what the bare slabs gain in DFT. Band edges are those of the unstrained bulk crystals in HSE06, plus any spin–orbit shift from r²SCAN in VASP, lined up by the atoms' potentials in each slab's middle, and followed to the interface along any field there.", "check_against_measurements": {"summary": "The valence offsets were compared with published measurements on 103 pairs, whatever face was measured, and the conduction offsets on 40, many of them derived from measured gaps. They were 0.91 and 0.93 eV off (root mean square). Half of the valence offsets were within 0.38 eV, but 19 missed by over 1 eV, and the worst by 3.9 eV. Sorted afterwards, those with a face that is said to be made neutral by a partly filled plane, or with a warning of a field, did no better than predicting no change, and those with a gap of over 6 eV were about 1.2 eV off. The work and the dipole are unchecked. About a fifth of the library was added after this comparison: most of its magnets, ordered alloys and semimetals, every crystal of over 24 atoms, and those with Pr, Nd or a noble gas.", "properties": {"valence offset": {"bar": "missed, with a mean error in a change of 0.92 eV, against a bar of 0.35 and 1.76 for predicting no change", "least_change_taken_as_resolved": "0.95 eV"}, "conduction offset": {"bar": "missed, with a mean error in a change of 0.70 eV, against a bar of 0.35 and 1.42 for predicting no change", "least_change_taken_as_resolved": "0.95 eV"}}}, "known_limit": "Our DFT code often warns that a k-mesh, which is shifted off Γ, lacks the crystal's symmetry. For 107 bulk crystals with that warning, the HSE06 gaps were within 0.1 eV of VASP's. Its effect on the slabs is untested.", "warnings": ["Nothing tests how far the two crystals would react in time, or whether this interface could be grown. Other faces, endings or oxygen contents can give very different values."], "caution": "Some of these results are doubtful; see the notes after them.", "substrate": {"formula": "InP", "space_group": "F-43m", "lattice_lengths_A": [5.886, 5.886, 5.886], "face": "(100)", "cells_in_the_ending": 2, "outer_planes_before_relaxing": "In, P₂ at 1.5 Å, In₂ at 2.9 Å", "on_the_relaxed_bare_face": "each element's outermost atom lies at a depth of 0.0 Å for In and 0.3 Å for P", "hse06_gap_eV": 1.38, "r2scan_rvv10_gap_without_spin_orbit_coupling_eV": 1.06, "spin_orbit_coupling_included": true, "bare_ionisation_energy_eV": 5.14, "bare_electron_affinity_eV": 3.76}, "film": {"formula": "MoTe2", "space_group": "P6_3/mmc", "lattice_lengths_A": [3.546, 3.546, 14.239], "face": "(0001)", "cells_in_the_ending": 1, "outer_planes_before_relaxing": "Te, Mo at 1.8 Å", "on_the_relaxed_bare_face": "each element's outermost atom lies at a depth of 0.0 Å for Te and 1.8 Å for Mo", "note": "The lattice lengths are the unstrained crystal's, and the bare levels the strained film's.", "hse06_gap_eV": 1.21, "r2scan_rvv10_gap_without_spin_orbit_coupling_eV": 0.9, "spin_orbit_coupling_included": true, "bare_ionisation_energy_eV": 5.04, "bare_electron_affinity_eV": 3.83}, "fit": "10 cells of MoTe₂(0001) on 6 of InP(100), with [1-100] along [001], in 103.9 Å² and 216 atoms; the film is strained by −0.4% and −4.2% in the plane and +1.9% along its normal", "values": {"valence_offset_eV": -0.25, "conduction_offset_eV": -0.42, "work_of_separation_J_per_m2": 0.33, "shortest_distance_across_A": 3.19, "interface_dipole_eV": -0.34, "alignment": "staggered (type II), with the lower conduction edge in MoTe₂ and the higher valence edge in InP"}, "standard_errors": {}, "definitions": {"valence_offset_eV": "The film's valence edge less the substrate's.", "conduction_offset_eV": "The film's conduction edge less the substrate's.", "work_of_separation_J_per_m2": "The energy to part the interface into two relaxed slabs, with the film still strained.", "shortest_distance_across_A": "The shortest distance between an atom of the substrate and one of the film.", "interface_dipole_eV": "How far joining raises the film's levels against the substrate's, from where a common vacuum level puts them."}, "search": ["the learned potential PET-MAD, with D3's dispersion, relaxed 32 placings of 2 pairs of endings, and has a work of separation of 0.42 J/m² for this one", "InP(100) is made neutral by a partly filled outer plane, and ends, before relaxing and in 2 cells of its face, in In, P₂ at 1.5 Å, In₂ at 2.9 Å", "MoTe₂ ends, before relaxing and in one cell of its face, in Te, Mo at 1.8 Å"], "other_endings": ["in the same DFT with InP ending in P, In₂ at 1.5 Å, P₂ at 2.9 Å, which ranks 0.48 J/m² behind: valence offset +0.05 eV, conduction offset −0.12 eV, dipole −0.43 eV and work of separation 0.19 J/m², with a bare ionisation energy of 5.52 eV for InP and Te–P nearest across (its joined cell's furthest atom, of P, moved 1.03 Å; less sure, for a field in a slab, states deep in a bare slab's gap and a rearranged bare slab)"], "bonding": "shortest distance across 3.19 Å (Te–In, the film's atom first); contacts within 1.17 times their covalent radii and 0.7 Å of both atoms' shortest: Te–In 1.0 per nm² at 3.19 Å", "structure": {"cell_A": [[4.162, 4.162, 0.0], [-12.486, 12.486, 0.0], [0.0, 0.0, 64.0]], "symbols": "In P P In In P P In In P P In In P P In In P P In In P P In In P P In In P P In In P P In In P P In In P P In In P P In In P P In In P P In In P P In In P P In In P P In In P P In In P P In In P P In In P P In In P P In In P P In In P P In Te Mo Te Te Mo Te Te Mo Te Te Mo Te Te Mo Te Te Mo Te Te Mo Te Te Mo Te Te Mo Te Te Mo Te Te Mo Te Te Mo Te Te Mo Te Te Mo Te Te Mo Te Te Mo Te Te Mo Te Te Mo Te Te Mo Te Te Mo Te Te Mo Te Te Mo Te Te Mo Te Te Mo Te Te Mo Te Te Mo Te Te Mo Te Te Mo Te Te Mo Te Te Mo Te Te Mo Te Te Mo Te Te Mo Te Te Mo Te Te Mo Te Te Mo Te Te Mo Te Te Mo Te Te Mo Te Te Mo Te", "substrate_atoms": 96, "positions_from_the_learned_potential_A": [[-0.0, 0.0, 7.18], [0.0, 5.95, 7.38], [0.0, 2.39, 7.39], [-10.4, 14.57, 8.94], [2.08, 6.24, 8.94], [-2.09, 4.16, 10.43], [2.09, 4.16, 10.43], [-12.49, 12.49, 11.89], [0.0, 4.16, 11.89], [0.0, 6.24, 13.36], [0.0, 2.08, 13.36], [-10.41, 14.57, 14.83], [-2.08, 2.08, 14.83], [-2.08, 4.16, 16.31], [2.08, 4.16, 16.31], [-12.49, 12.49, 17.78], [0.0, 4.16, 17.78], [0.0, 6.24, 19.25], [0.0, 2.08, 19.25], [2.08, 2.08, 20.72], [-2.08, 2.08, 20.72], [-2.08, 4.16, 22.19], [2.08, 4.16, 22.19], [-12.49, 12.49, 23.66], [0.0, 4.16, 23.66], [-0.0, 6.24, 25.12], [-0.0, 2.08, 25.12], [-10.41, 14.56, 26.61], [2.08, 6.23, 26.61], [-2.38, 4.17, 28.12], [2.36, 4.15, 28.14], [-0.01, 4.15, 28.56], [-4.16, 4.17, 7.18], [-4.16, 10.11, 7.38], [-4.16, 6.55, 7.39], [-2.08, 6.24, 8.94], [-2.08, 10.4, 8.94], [-6.25, 8.32, 10.43], [-2.07, 8.32, 10.43], [-4.16, 4.16, 11.89], [-4.16, 8.32, 11.89], [-4.16, 10.41, 13.36], [-4.16, 6.24, 13.36], [-2.08, 6.24, 14.83], [-2.08, 10.41, 14.83], [-6.24, 8.32, 16.31], [-2.08, 8.32, 16.31], [-4.16, 4.16, 17.78], [-4.16, 8.32, 17.78], [-4.16, 10.41, 19.25], [-4.16, 6.24, 19.25], [-2.08, 6.24, 20.72], [-2.08, 10.41, 20.72], [-6.24, 8.32, 22.19], [-2.08, 8.32, 22.19], [-4.16, 4.16, 23.66], [-4.16, 8.32, 23.66], [-4.17, 10.39, 25.13], [-4.16, 6.25, 25.12], [-2.08, 6.25, 26.61], [-2.08, 10.4, 26.61], [-6.54, 8.31, 28.14], [-1.79, 8.33, 28.15], [-4.17, 8.33, 28.54], [-8.33, 8.33, 7.18], [-8.32, 14.27, 7.38], [-8.32, 10.71, 7.39], [-6.24, 10.4, 8.94], [-6.25, 14.57, 8.94], [-10.41, 12.48, 10.43], [-6.24, 12.48, 10.43], [-8.32, 8.32, 11.89], [-8.32, 12.49, 11.89], [-8.32, 14.57, 13.36], [-8.32, 10.41, 13.36], [-6.24, 10.41, 14.83], [-6.24, 14.57, 14.83], [-10.41, 12.49, 16.31], [-6.24, 12.49, 16.31], [-8.32, 8.32, 17.78], [-8.32, 12.49, 17.78], [-8.32, 14.57, 19.25], [-8.32, 10.41, 19.25], [-6.24, 10.41, 20.72], [-6.24, 14.57, 20.72], [-10.41, 12.49, 22.19], [-6.24, 12.49, 22.19], [-8.32, 8.32, 23.66], [-8.32, 12.49, 23.66], [-8.32, 14.56, 25.13], [-8.32, 10.41, 25.12], [-6.25, 10.41, 26.61], [-10.4, 10.42, 26.61], [-10.68, 12.49, 28.15], [-5.92, 12.5, 28.12], [-8.3, 12.48, 28.56], [0.42, 2.42, 56.82], [-10.14, 14.34, 55.0], [0.42, 2.42, 53.18], [-10.15, 14.32, 49.66], [0.4, 2.41, 47.83], [-10.15, 14.32, 46.01], [0.4, 2.41, 42.4], [-10.15, 14.33, 40.58], [0.4, 2.41, 38.75], [-10.17, 14.31, 35.23], [0.39, 2.39, 33.41], [-10.17, 14.31, 31.57], [-2.08, 4.92, 56.82], [-0.15, 4.35, 55.0], [-2.08, 4.92, 53.18], [-0.16, 4.34, 49.66], [-2.1, 4.9, 47.83], [-0.16, 4.34, 46.01], [-2.1, 4.91, 42.4], [-0.16, 4.34, 40.58], [-2.1, 4.91, 38.75], [-0.19, 4.33, 35.23], [-2.13, 4.89, 33.4], [-0.18, 4.32, 31.64], [1.25, 5.75, 56.82], [-0.98, 1.02, 55.0], [1.25, 5.75, 53.18], [-1.0, 1.01, 49.66], [1.23, 5.74, 47.83], [-1.0, 1.01, 46.01], [1.23, 5.74, 42.4], [-1.0, 1.01, 40.58], [1.23, 5.74, 38.75], [3.15, 5.15, 35.23], [1.23, 5.73, 33.41], [3.16, 5.16, 31.58], [-4.57, 7.42, 56.82], [-2.64, 6.85, 55.0], [-4.57, 7.42, 53.18], [-2.66, 6.83, 49.66], [-4.59, 7.4, 47.83], [-2.66, 6.83, 46.01], [-4.59, 7.41, 42.4], [-2.66, 6.84, 40.58], [-4.59, 7.41, 38.75], [-2.68, 6.82, 35.22], [-4.61, 7.38, 33.4], [-2.69, 6.81, 31.57], [-1.25, 8.25, 56.82], [-3.48, 3.52, 55.0], [-1.25, 8.25, 53.18], [-3.49, 3.5, 49.66], [-1.26, 8.23, 47.83], [-3.49, 3.5, 46.01], [-1.26, 8.24, 42.4], [-3.49, 3.51, 40.58], [-1.26, 8.24, 38.75], [0.64, 7.66, 35.22], [-1.29, 8.22, 33.4], [0.63, 7.65, 31.57], [-7.07, 9.91, 56.82], [-5.14, 9.35, 55.0], [-7.07, 9.91, 53.18], [-5.16, 9.33, 49.66], [-7.09, 9.9, 47.83], [-5.16, 9.33, 46.01], [-7.09, 9.9, 42.4], [-5.16, 9.34, 40.58], [-7.09, 9.9, 38.75], [-5.18, 9.32, 35.22], [-7.12, 9.87, 33.4], [-5.16, 9.33, 31.6], [-3.74, 10.75, 56.82], [-5.97, 6.02, 55.0], [-3.74, 10.75, 53.18], [-5.99, 6.0, 49.66], [-3.76, 10.73, 47.83], [-5.99, 6.0, 46.01], [-3.76, 10.74, 42.4], [-5.99, 6.01, 40.58], [-3.76, 10.74, 38.75], [-1.85, 10.15, 35.23], [-3.77, 10.72, 33.41], [-1.85, 10.15, 31.56], [-9.57, 12.41, 56.82], [-7.64, 11.84, 55.0], [-9.57, 12.41, 53.18], [-7.65, 11.83, 49.66], [-9.59, 12.39, 47.83], [-7.66, 11.83, 46.01], [-9.59, 12.4, 42.4], [-7.65, 11.83, 40.58], [-9.59, 12.4, 38.75], [-7.68, 11.81, 35.22], [-9.63, 12.38, 33.4], [-7.69, 11.8, 31.61], [-6.24, 13.24, 56.82], [-8.47, 8.52, 55.0], [-6.24, 13.24, 53.18], [-8.49, 8.5, 49.66], [-6.26, 13.23, 47.83], [-8.49, 8.5, 46.01], [-6.26, 13.23, 42.4], [-8.49, 8.5, 40.58], [-6.26, 13.23, 38.75], [-4.35, 12.64, 35.23], [-6.28, 13.21, 33.4], [-4.35, 12.64, 31.58], [-8.74, 15.74, 56.82], [-10.97, 11.01, 55.0], [-8.74, 15.74, 53.18], [-10.98, 10.99, 49.66], [-8.76, 15.72, 47.83], [-10.99, 10.99, 46.01], [-8.76, 15.73, 42.4], [-10.98, 11.0, 40.58], [-8.75, 15.73, 38.75], [-6.85, 15.14, 35.22], [-8.77, 15.71, 33.4], [-6.85, 15.13, 31.56]], "relaxed_positions_A": [[-0.0, 0.0, 7.18], [0.0, 5.95, 7.38], [0.0, 2.39, 7.39], [-10.4, 14.57, 8.94], [2.08, 6.24, 8.94], [-2.09, 4.16, 10.43], [2.09, 4.16, 10.43], [-12.49, 12.49, 11.89], [0.0, 4.16, 11.89], [0.0, 6.24, 13.36], [0.0, 2.08, 13.36], [-10.41, 14.57, 14.83], [-2.08, 2.08, 14.83], [-2.08, 4.16, 16.31], [2.08, 4.16, 16.31], [-12.49, 12.49, 17.78], [0.0, 4.16, 17.78], [0.0, 6.24, 19.25], [0.0, 2.08, 19.25], [2.08, 2.08, 20.72], [-2.08, 2.08, 20.72], [-2.08, 4.16, 22.19], [2.08, 4.16, 22.19], [-12.49, 12.49, 23.66], [0.0, 4.16, 23.66], [0.0, 6.24, 25.13], [-0.0, 2.08, 25.13], [-10.4, 14.56, 26.61], [2.08, 6.24, 26.61], [-2.39, 4.17, 28.14], [2.37, 4.15, 28.16], [-0.01, 4.17, 28.5], [-4.16, 4.17, 7.18], [-4.16, 10.11, 7.38], [-4.16, 6.55, 7.39], [-2.08, 6.24, 8.94], [-2.08, 10.4, 8.94], [-6.25, 8.32, 10.43], [-2.07, 8.32, 10.43], [-4.16, 4.16, 11.89], [-4.16, 8.32, 11.89], [-4.16, 10.41, 13.36], [-4.16, 6.24, 13.36], [-2.08, 6.24, 14.83], [-2.08, 10.41, 14.83], [-6.24, 8.32, 16.31], [-2.08, 8.32, 16.31], [-4.16, 4.16, 17.78], [-4.16, 8.32, 17.78], [-4.16, 10.41, 19.25], [-4.16, 6.24, 19.25], [-2.08, 6.24, 20.72], [-2.08, 10.41, 20.72], [-6.24, 8.32, 22.19], [-2.08, 8.32, 22.19], [-4.16, 4.16, 23.66], [-4.16, 8.32, 23.66], [-4.17, 10.39, 25.13], [-4.16, 6.25, 25.13], [-2.08, 6.25, 26.6], [-2.08, 10.4, 26.59], [-6.55, 8.3, 28.15], [-1.79, 8.33, 28.16], [-4.17, 8.33, 28.46], [-8.33, 8.33, 7.18], [-8.32, 14.27, 7.38], [-8.32, 10.71, 7.39], [-6.24, 10.4, 8.94], [-6.25, 14.57, 8.94], [-10.41, 12.48, 10.43], [-6.24, 12.48, 10.43], [-8.32, 8.32, 11.89], [-8.32, 12.49, 11.89], [-8.32, 14.57, 13.36], [-8.32, 10.41, 13.36], [-6.24, 10.41, 14.83], [-6.24, 14.57, 14.83], [-10.41, 12.49, 16.31], [-6.24, 12.49, 16.31], [-8.32, 8.32, 17.78], [-8.32, 12.49, 17.78], [-8.32, 14.57, 19.25], [-8.32, 10.41, 19.25], [-6.24, 10.41, 20.72], [-6.24, 14.57, 20.72], [-10.41, 12.49, 22.19], [-6.24, 12.49, 22.19], [-8.32, 8.32, 23.66], [-8.32, 12.49, 23.66], [-8.32, 14.56, 25.13], [-8.32, 10.41, 25.12], [-6.25, 10.41, 26.61], [-10.4, 10.42, 26.6], [-10.68, 12.49, 28.17], [-5.92, 12.5, 28.13], [-8.3, 12.49, 28.5], [0.41, 2.41, 56.86], [-10.15, 14.33, 55.04], [0.41, 2.41, 53.21], [-10.16, 14.31, 49.69], [0.39, 2.39, 47.87], [-10.17, 14.31, 46.04], [0.39, 2.4, 42.44], [-10.16, 14.32, 40.61], [0.39, 2.4, 38.79], [-10.16, 14.31, 35.28], [0.4, 2.37, 33.46], [-10.17, 14.32, 31.61], [-2.09, 4.91, 56.86], [-0.16, 4.34, 55.04], [-2.09, 4.91, 53.21], [-0.18, 4.32, 49.69], [-2.11, 4.89, 47.87], [-0.18, 4.32, 46.04], [-2.11, 4.9, 42.44], [-0.18, 4.33, 40.61], [-2.11, 4.9, 38.79], [-0.19, 4.32, 35.25], [-2.15, 4.88, 33.44], [-0.18, 4.32, 31.68], [1.24, 5.74, 56.86], [-0.99, 1.01, 55.04], [1.24, 5.74, 53.21], [-1.01, 0.99, 49.69], [1.22, 5.72, 47.87], [-1.01, 0.99, 46.04], [1.22, 5.73, 42.44], [-1.01, 1.0, 40.61], [1.22, 5.73, 38.79], [3.15, 5.15, 35.28], [1.24, 5.74, 33.45], [3.16, 5.16, 31.62], [-4.59, 7.4, 56.86], [-2.66, 6.84, 55.04], [-4.59, 7.4, 53.21], [-2.67, 6.82, 49.69], [-4.61, 7.39, 47.87], [-2.67, 6.82, 46.04], [-4.61, 7.39, 42.44], [-2.67, 6.83, 40.61], [-4.61, 7.39, 38.79], [-2.69, 6.82, 35.27], [-4.61, 7.38, 33.44], [-2.69, 6.81, 31.61], [-1.26, 8.24, 56.86], [-3.49, 3.51, 55.04], [-1.26, 8.24, 53.21], [-3.5, 3.49, 49.69], [-1.28, 8.22, 47.87], [-3.51, 3.49, 46.04], [-1.28, 8.23, 42.44], [-3.51, 3.5, 40.61], [-1.28, 8.23, 38.79], [0.64, 7.65, 35.28], [-1.28, 8.21, 33.44], [0.63, 7.64, 31.6], [-7.08, 9.9, 56.86], [-5.15, 9.34, 55.04], [-7.08, 9.9, 53.21], [-5.17, 9.32, 49.69], [-7.1, 9.88, 47.87], [-5.17, 9.32, 46.04], [-7.1, 9.89, 42.44], [-5.17, 9.32, 40.61], [-7.1, 9.89, 38.79], [-5.18, 9.32, 35.26], [-7.12, 9.86, 33.44], [-5.16, 9.33, 31.64], [-3.75, 10.73, 56.86], [-5.99, 6.01, 55.04], [-3.76, 10.73, 53.21], [-6.0, 5.99, 49.69], [-3.77, 10.72, 47.87], [-6.0, 5.99, 46.04], [-3.77, 10.72, 42.44], [-6.0, 5.99, 40.61], [-3.77, 10.72, 38.79], [-1.85, 10.14, 35.27], [-3.77, 10.74, 33.45], [-1.85, 10.15, 31.61], [-9.58, 12.4, 56.86], [-7.65, 11.83, 55.04], [-9.58, 12.4, 53.21], [-7.67, 11.81, 49.69], [-9.6, 12.38, 47.87], [-7.67, 11.81, 46.04], [-9.6, 12.39, 42.44], [-7.67, 11.82, 40.61], [-9.6, 12.39, 38.79], [-7.69, 11.81, 35.24], [-9.64, 12.38, 33.44], [-7.7, 11.8, 31.65], [-6.25, 13.23, 56.86], [-8.48, 8.5, 55.04], [-6.25, 13.23, 53.21], [-8.5, 8.49, 49.69], [-6.27, 13.21, 47.87], [-8.5, 8.48, 46.04], [-6.27, 13.22, 42.44], [-8.5, 8.49, 40.61], [-6.27, 13.22, 38.79], [-4.35, 12.65, 35.28], [-6.26, 13.21, 33.44], [-4.35, 12.64, 31.59], [-8.75, 15.73, 56.86], [-10.98, 11.0, 55.04], [-8.75, 15.73, 53.21], [-11.0, 10.98, 49.69], [-8.77, 15.71, 47.87], [-11.0, 10.98, 46.04], [-8.77, 15.72, 42.44], [-11.0, 10.99, 40.61], [-8.77, 15.72, 38.79], [-6.85, 15.14, 35.26], [-8.78, 15.71, 33.44], [-6.86, 15.13, 31.6]], "largest_force_eV_per_A": 0.064}, "notes_on_the_results": {"warnings": ["InP's bare levels, and so the dipole, are those of its partly filled plane, and may be far from a real surface's. So may the line-up, where the crystals hardly bond."]}, "run_times": ["structure search with the learned potential PET-MAD and D3 (216 atoms): 363 s on 16 vCPUs (AMD EPYC).", "r²SCAN+rVV10 potentials and edges of a bulk crystal in our DFT code, 2 runs (2 to 6 atoms): 4 to 13 s each on 16 vCPUs (AMD EPYC, Intel Xeon).", "HSE06 band edges of a bulk crystal in our DFT code, 2 runs (2 to 6 atoms): 19 to 31 s each on 16 vCPUs (Intel Xeon).", "r²SCAN+rVV10 relaxation of a slab in our DFT code, 2 runs (216 atoms): 390 to 1,219 s each on 60 vCPUs (AMD EPYC).", "r²SCAN+rVV10 single point of a slab in our DFT code, 2 runs (216 atoms): 269 to 600 s each on 60 vCPUs (AMD EPYC, Intel Xeon).", "r²SCAN+rVV10 relaxation of a slab in our DFT code, 3 runs (96 to 120 atoms): 140 to 199 s each on 16 vCPUs (AMD EPYC).", "r²SCAN+rVV10 single point of a slab in our DFT code, 3 runs (96 to 120 atoms): 87 to 176 s each on 16 vCPUs (AMD EPYC, Intel Xeon)."]}